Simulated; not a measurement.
{"material": "R3m GeTe(11-20) on Fm-3m RbH(110)", "family": "junctions of semiconductors and insulators", "design": {"substrate": "RbH", "film": "GeTe", "fit": 1}, "method": "One abrupt interface between two stoichiometric slabs in vacuum, at 0 K, with the film strained to the substrate. Indices are on the axes of each space group's standard setting. Each crystal was relaxed beforehand in r²SCAN+rVV10 in VASP. The learned potential PET-MAD ranked its faces and endings, and with D3 chose the arrangement, and but for magnetic metals and some other magnets set the film's thinning and inner displacements and each slab's far face, which DFT holds as they are. r²SCAN+rVV10 in our DFT code (PAW, 480 eV, dipole correction) relaxed up to 6 Å on each side of the interface, and the same atoms of each slab alone, for up to three pairs of endings. The values are those of the pair with the highest work of separation less the cost of its two cuts, which is the potential's less what the bare slabs gain in DFT. Band edges are those of the unstrained bulk crystals in HSE06, plus any spin–orbit shift, lined up by the atoms' potentials in each slab's middle, and followed to the interface along any field there. The spin–orbit shifts of GeTe are HSE06's own, on that build. They're how far the whole zone's edges move, against the mean potential, when the coupling is turned on. The spin–orbit shifts of RbH are from r²SCAN in VASP.", "check_against_measurements": {"summary": "The valence offsets were compared with published measurements on 103 pairs, whatever face was measured, and the conduction offsets on 40, many of them derived from measured gaps. They were 0.91 and 0.93 eV off (root mean square). Half of the valence offsets were within 0.38 eV, but 19 missed by over 1 eV, and the worst by 3.9 eV. Sorted afterwards, those with a face that is said to be made neutral by a partly filled plane, or with a warning of a field, did no better than predicting no change, and those with a gap of over 6 eV were about 1.2 eV off. The work and the dipole are unchecked. About a fifth of the library was added after this comparison: most of its magnets, ordered alloys and semimetals, every crystal of over 24 atoms, and those with Pr, Nd or a noble gas.", "properties": {"valence offset": {"bar": "missed, with a mean error in a change of 0.92 eV, against a bar of 0.35 and 1.76 for predicting no change", "least_change_taken_as_resolved": "0.95 eV"}, "conduction offset": {"bar": "missed, with a mean error in a change of 0.70 eV, against a bar of 0.35 and 1.42 for predicting no change", "least_change_taken_as_resolved": "0.95 eV"}}}, "known_limit": "Our DFT code often warns that a k-mesh, which is shifted off Γ, lacks the crystal's symmetry. For 107 bulk crystals with that warning, the HSE06 gaps were within 0.1 eV of VASP's. Its effect on the slabs is untested.", "warnings": ["Nothing tests how far the two crystals would react in time, or whether this interface could be grown. Other faces, endings or oxygen contents can give very different values."], "caution": "Some of these results are doubtful; see the notes after them.", "substrate": {"formula": "RbH", "space_group": "Fm-3m", "lattice_lengths_A": [5.961, 5.961, 5.961], "face": "(110)", "cells_in_the_ending": 1, "outer_planes_before_relaxing": "RbH, RbH at 2.1 Å", "on_the_relaxed_bare_face": "each element's outermost atom lies at a depth of 0.0 Å for Rb and 0.2 Å for H", "hse06_gap_eV": 3.9, "r2scan_rvv10_gap_without_spin_orbit_coupling_eV": 3.24, "spin_orbit_coupling_included": true, "bare_ionisation_energy_eV": 3.93, "bare_electron_affinity_eV": 0.02}, "film": {"formula": "GeTe", "space_group": "R3m", "lattice_lengths_A": [4.177, 4.177, 10.751], "face": "(11-20)", "cells_in_the_ending": 1, "outer_planes_before_relaxing": "GeTe, GeTe at 2.1 Å", "on_the_relaxed_bare_face": "each element's outermost atom lies at a depth of 0.0 Å for Te and 0.3 Å for Ge", "note": "The lattice lengths are the unstrained crystal's, and the bare levels the strained film's.", "hse06_gap_eV": 0.6, "r2scan_rvv10_gap_without_spin_orbit_coupling_eV": 0.55, "spin_orbit_coupling_included": true, "bare_ionisation_energy_eV": 4.65, "bare_electron_affinity_eV": 4.05}, "fit": "1 cell of GeTe(11-20) on 1 of RbH(110), with [1-10-1] along [1-10], in 25.1 Å² and 40 atoms; the film is strained by +0.9% and −4.0% in the plane and +1.1% along its normal", "values": {"valence_offset_eV": 3.17, "conduction_offset_eV": -0.13, "work_of_separation_J_per_m2": 0.82, "shortest_distance_across_A": 1.71, "interface_dipole_eV": 3.89, "alignment": "between types I and II, as the two conduction edges are nearly level"}, "standard_errors": {}, "definitions": {"valence_offset_eV": "The film's valence edge less the substrate's.", "conduction_offset_eV": "The film's conduction edge less the substrate's.", "work_of_separation_J_per_m2": "The energy to part the interface into two relaxed slabs, with the film still strained.", "shortest_distance_across_A": "The shortest distance between an atom of the substrate and one of the film.", "interface_dipole_eV": "How far joining raises the film's levels against the substrate's, from where a common vacuum level puts them."}, "search": ["the learned potential PET-MAD, with D3's dispersion, relaxed 32 placings, and has a work of separation of 0.94 J/m² for this one", "RbH ends, before relaxing and in one cell of its face, in RbH, RbH at 2.1 Å", "GeTe ends, before relaxing and in one cell of its face, in GeTe, GeTe at 2.1 Å"], "other_endings": [], "bonding": "shortest distance across 1.71 Å (Ge–H, the film's atom first); contacts within 1.17 times their covalent radii and 0.7 Å of both atoms' shortest: Ge–H 4.0 per nm² at 1.71 Å, Te–Rb 8.0 per nm² at 3.35–3.44 Å", "structure": {"cell_A": [[4.215, 0.0, 0.0], [0.0, 5.961, 0.0], [0.0, 0.0, 53.76]], "symbols": "Rb H Rb H Rb H Rb H Rb H Rb H Rb H Rb H Rb H Ge Te Ge Te Ge Te Ge Te Ge Te Ge Te Ge Te Ge Te Ge Te Ge Te Ge Te", "substrate_atoms": 18, "positions_from_the_learned_potential_A": [[4.21, 5.96, 7.09], [0.0, 2.98, 7.26], [2.12, 2.99, 9.18], [2.1, 5.96, 9.06], [4.2, 5.96, 11.26], [4.21, 2.98, 11.33], [2.11, 2.98, 13.38], [2.11, 0.0, 13.38], [0.0, 0.0, 15.48], [0.0, 2.98, 15.48], [2.11, 2.98, 17.59], [2.11, 5.96, 17.59], [0.01, 5.95, 19.55], [4.2, 2.97, 19.9], [2.1, 2.96, 21.89], [2.14, 0.01, 21.54], [0.07, 5.95, 23.44], [3.82, 3.51, 24.4], [1.97, 4.2, 46.4], [1.98, 1.49, 46.67], [4.16, 1.34, 44.78], [4.05, 4.45, 44.56], [2.12, 4.18, 42.28], [2.0, 1.45, 42.38], [0.13, 1.32, 40.31], [4.09, 4.41, 40.31], [2.24, 4.3, 38.2], [1.98, 1.43, 38.2], [0.13, 1.32, 36.08], [4.09, 4.41, 36.09], [2.24, 4.3, 33.97], [1.98, 1.43, 33.98], [0.13, 1.32, 31.86], [4.09, 4.41, 31.86], [2.22, 4.24, 29.74], [2.03, 1.44, 29.81], [0.05, 1.3, 27.67], [4.11, 4.4, 27.59], [2.52, 3.97, 25.38], [2.05, 1.43, 25.72]], "relaxed_positions_A": [[4.21, 5.96, 7.09], [0.0, 2.98, 7.26], [2.12, 2.99, 9.18], [2.1, 5.96, 9.06], [4.2, 5.96, 11.26], [4.21, 2.98, 11.33], [2.11, 2.98, 13.38], [2.11, 0.0, 13.38], [0.0, 0.0, 15.48], [0.0, 2.98, 15.48], [2.11, 2.98, 17.59], [2.11, 5.96, 17.59], [0.0, 5.96, 19.59], [4.19, 2.98, 19.83], [2.06, 2.98, 21.98], [2.12, 0.01, 21.52], [0.04, 5.97, 23.43], [3.76, 3.53, 24.34], [2.01, 4.2, 46.4], [2.01, 1.49, 46.67], [4.19, 1.34, 44.78], [4.09, 4.45, 44.56], [2.16, 4.17, 42.28], [2.04, 1.45, 42.38], [0.17, 1.32, 40.31], [4.13, 4.41, 40.31], [2.27, 4.3, 38.2], [2.02, 1.43, 38.2], [0.17, 1.32, 36.08], [4.13, 4.41, 36.09], [2.27, 4.3, 33.97], [2.02, 1.43, 33.97], [0.17, 1.32, 31.86], [4.13, 4.41, 31.86], [2.26, 4.24, 29.76], [2.05, 1.43, 29.79], [0.09, 1.29, 27.68], [4.15, 4.37, 27.59], [2.51, 3.97, 25.42], [2.07, 1.41, 25.7]], "largest_force_eV_per_A": 0.015}, "notes_on_the_results": {"warnings": ["The comparison with measurements had no search of the whole zone, and took every spin–orbit shift from r²SCAN, so it doesn't test how the edges of GeTe are found here."]}, "run_times": ["structure search with the learned potential PET-MAD and D3 (40 atoms): 71 s on 16 vCPUs (AMD EPYC).", "r²SCAN+rVV10 potentials and edges of a bulk crystal in our DFT code, 2 runs (2 atoms): 5 to 11 s each on 16 vCPUs (AMD EPYC).", "HSE06 band edges of a bulk crystal in our DFT code, 2 runs (2 atoms): 5 to 11 s each on 16 vCPUs (AMD EPYC).", "r²SCAN+rVV10 relaxation of a slab in our DFT code (40 atoms): 195 s on 16 vCPUs (Intel Xeon).", "r²SCAN+rVV10 single point of a slab in our DFT code, 3 runs (18 to 40 atoms): 11 to 50 s each on 16 vCPUs (AMD EPYC, Intel Xeon).", "r²SCAN+rVV10 relaxation of a slab in our DFT code, 2 runs (18 to 22 atoms): 19 to 62 s each on 16 vCPUs (AMD EPYC, Intel Xeon).", "HSE06 band edges of RbH, at listed points and over the zone, in our DFT code (2 atoms): 10 s on 16 vCPUs (AMD EPYC).", "HSE06 band edges of GeTe, at listed points and over the zone, in our DFT code (2 atoms): 11 s on 16 vCPUs (AMD EPYC).", "HSE06 band edges of GeTe over the zone, without and with spin–orbit coupling, each started from r²SCAN, in our DFT code (2 atoms): 110 s on 16 vCPUs (Intel Xeon)."]}